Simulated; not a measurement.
{"series": "Diffusion of the Ti vacancy along grain boundaries of TiN (rock salt)", "what_changes": "the boundary", "about": "These values are gathered from the members' own records, and the series may have further members that aren't given here. A pair of members is compared in the methods that have both. The methods disagree on it if two put it in opposite orders, each by more than any stated margin, and it's otherwise too close to tell if one is within that margin. Signs are counted likewise. A percentage is null where the mean size is within the margin. Agreement between methods doesn't show that they're right.", "quantities": [{"quantity": "migration barrier in the easiest direction, in eV", "methods_and_checks": ["r²SCAN forms and saddles in the DFT code, from a learned potential's search, with the other methods as single points on those structures, scaled to their own lattices. They're at 0 K, with one defect in a small periodic cell. Each migration barrier counts from the lowest state in its own cell, so a boundary that binds the mover can have a higher one than the crystal and still carry more. A migration barrier leaves out the cost of forming the defect. No antisites were sought. Too few measurements could be compared to pass or fail our migration barriers in conducting compounds. The mean error of r²SCAN was 1.56 eV for 3 loosely measured activation energies of guests in films of TiN (205% of their size, with all of ours too high). Such measurements disagree widely, and a film may have open gaps between its grains."], "members": [{"member": "Σ3 (111)[1-10] symmetric tilt boundary", "r²SCAN": 3.26, "PBEsol": 3.39, "RPBE": 3.02}, {"member": "Σ5 (210)[001] symmetric tilt boundary", "r²SCAN": 3.14, "PBEsol": 3.16, "RPBE": 2.99}, {"member": "Σ5 (310)[001] symmetric tilt boundary", "r²SCAN": 2.31, "PBEsol": 2.34, "RPBE": 2.11}, {"member": "Σ13 (320)[001] symmetric tilt boundary", "r²SCAN": 2.5, "PBEsol": 2.64, "RPBE": 2.33}, {"member": "Σ17 (410)[001] symmetric tilt boundary", "r²SCAN": 2.99, "PBEsol": 3.07, "RPBE": 2.84}, {"member": "Σ13 (510)[001] symmetric tilt boundary", "r²SCAN": 2.9, "PBEsol": 2.98, "RPBE": 2.7}, {"member": "Σ5 (001) twist boundary", "r²SCAN": 1.94, "PBEsol": 1.74, "RPBE": 1.89}, {"member": "Σ3 (112)[1-10] symmetric tilt boundary", "r²SCAN": 2.53, "PBEsol": 2.56, "RPBE": 2.06}, {"member": "Σ9 (221)[1-10] symmetric tilt boundary", "r²SCAN": 1.46, "PBEsol": 1.43, "RPBE": 1.42}, {"member": "Σ7 (321)[-111] symmetric tilt boundary", "r²SCAN": 2.87, "PBEsol": 3.02, "RPBE": 2.46}, {"member": "Σ11 (113)[1-10] symmetric tilt boundary", "note": "For the Ti vacancy, at the boundary: the final single point at its highest point along [1-10] is magnetic, which lowers it by 0.06 eV in r²SCAN, and it wasn't relaxed in that state.", "r²SCAN": 1.29, "PBEsol": 1.23, "RPBE": 1.24}], "agreement": {"margin": 0.05, "all methods": {"on_each_member's_sign": {"agree": 11, "disagree": 0}, "on_each_pair's_order": {"agree": 50, "disagree": 0, "too_close_to_tell": 5}}, "PBEsol against r²SCAN": {"on_each_member's_sign": {"agree": 11, "disagree": 0}, "on_each_pair's_order": {"agree": 52, "disagree": 0, "too_close_to_tell": 3}, "mean_difference": 0.0336, "mean_absolute_difference_as_percent_of_the_mean_size": 3.5, "mean_absolute_difference_in_changes_between_members_as_percent_of_their_mean_size": 15.0}, "RPBE against r²SCAN": {"on_each_member's_sign": {"agree": 11, "disagree": 0}, "on_each_pair's_order": {"agree": 51, "disagree": 0, "too_close_to_tell": 4}, "mean_difference": -0.194, "mean_absolute_difference_as_percent_of_the_mean_size": 7.8, "mean_absolute_difference_in_changes_between_members_as_percent_of_their_mean_size": 20.3}}}, {"quantity": "segregation energy of the lowest state, in eV (negative where it's bound)", "methods_and_checks": ["r²SCAN forms and saddles in the DFT code, from a learned potential's search, with the other methods as single points on those structures, scaled to their own lattices. They're at 0 K, with one defect in a small periodic cell. Each migration barrier counts from the lowest state in its own cell, so a boundary that binds the mover can have a higher one than the crystal and still carry more. A migration barrier leaves out the cost of forming the defect. No antisites were sought. Too few measurements could be compared to pass or fail our migration barriers in conducting compounds. The mean error of r²SCAN was 1.56 eV for 3 loosely measured activation energies of guests in films of TiN (205% of their size, with all of ours too high). Such measurements disagree widely, and a film may have open gaps between its grains."], "members": [{"member": "Σ3 (111)[1-10] symmetric tilt boundary", "r²SCAN": 0.12, "PBEsol": 0.07, "RPBE": 0.09}, {"member": "Σ5 (210)[001] symmetric tilt boundary", "r²SCAN": -0.28, "PBEsol": -0.31, "RPBE": -0.31}, {"member": "Σ5 (310)[001] symmetric tilt boundary", "r²SCAN": -0.31, "PBEsol": -0.34, "RPBE": -0.28}, {"member": "Σ13 (320)[001] symmetric tilt boundary", "r²SCAN": -0.69, "PBEsol": -0.63, "RPBE": -0.59}, {"member": "Σ17 (410)[001] symmetric tilt boundary", "r²SCAN": -0.6, "PBEsol": -0.56, "RPBE": -0.54}, {"member": "Σ13 (510)[001] symmetric tilt boundary", "r²SCAN": -0.5, "PBEsol": -0.46, "RPBE": -0.52}, {"member": "Σ5 (001) twist boundary", "r²SCAN": -0.92, "PBEsol": -0.89, "RPBE": -0.87}, {"member": "Σ3 (112)[1-10] symmetric tilt boundary", "r²SCAN": -0.58, "PBEsol": -0.62, "RPBE": -0.44}, {"member": "Σ9 (221)[1-10] symmetric tilt boundary", "r²SCAN": -1.02, "PBEsol": -1.0, "RPBE": -1.01}, {"member": "Σ7 (321)[-111] symmetric tilt boundary", "r²SCAN": -0.85, "PBEsol": -0.97, "RPBE": -0.79}, {"member": "Σ11 (113)[1-10] symmetric tilt boundary", "note": "For the Ti vacancy, at the boundary: the final single point at its highest point along [1-10] is magnetic, which lowers it by 0.06 eV in r²SCAN, and it wasn't relaxed in that state. ", "r²SCAN": -0.4, "PBEsol": -0.39, "RPBE": -0.37}], "agreement": {"margin": 0.05, "all methods": {"on_each_member's_sign": {"agree": 11, "disagree": 0}, "on_each_pair's_order": {"agree": 46, "disagree": 3, "too_close_to_tell": 6}}, "PBEsol against r²SCAN": {"on_each_member's_sign": {"agree": 11, "disagree": 0}, "on_each_pair's_order": {"agree": 49, "disagree": 1, "too_close_to_tell": 5}, "mean_difference": -0.00636, "mean_absolute_difference_as_percent_of_the_mean_size": 7.5, "mean_absolute_difference_in_changes_between_members_as_percent_of_their_mean_size": 15.8}, "RPBE against r²SCAN": {"on_each_member's_sign": {"agree": 11, "disagree": 0}, "on_each_pair's_order": {"agree": 50, "disagree": 1, "too_close_to_tell": 4}, "mean_difference": 0.0364, "mean_absolute_difference_as_percent_of_the_mean_size": 8.9, "mean_absolute_difference_in_changes_between_members_as_percent_of_their_mean_size": 16.4}}}, {"quantity": "migration barrier in the easiest direction less the perfect crystal's, in eV", "methods_and_checks": ["r²SCAN forms and saddles in the DFT code, from a learned potential's search, with the other methods as single points on those structures, scaled to their own lattices. They're at 0 K, with one defect in a small periodic cell. Each migration barrier counts from the lowest state in its own cell, so a boundary that binds the mover can have a higher one than the crystal and still carry more. A migration barrier leaves out the cost of forming the defect. No antisites were sought. Too few measurements could be compared to pass or fail our migration barriers in conducting compounds. The mean error of r²SCAN was 1.56 eV for 3 loosely measured activation energies of guests in films of TiN (205% of their size, with all of ours too high). Such measurements disagree widely, and a film may have open gaps between its grains."], "members": [{"member": "Σ3 (111)[1-10] symmetric tilt boundary", "r²SCAN": -0.61, "PBEsol": -0.62, "RPBE": -0.51}, {"member": "Σ5 (210)[001] symmetric tilt boundary", "r²SCAN": -0.73, "PBEsol": -0.86, "RPBE": -0.54}, {"member": "Σ5 (310)[001] symmetric tilt boundary", "r²SCAN": -1.56, "PBEsol": -1.67, "RPBE": -1.43}, {"member": "Σ13 (320)[001] symmetric tilt boundary", "r²SCAN": -1.37, "PBEsol": -1.38, "RPBE": -1.2}, {"member": "Σ17 (410)[001] symmetric tilt boundary", "r²SCAN": -0.88, "PBEsol": -0.95, "RPBE": -0.69}, {"member": "Σ13 (510)[001] symmetric tilt boundary", "r²SCAN": -0.97, "PBEsol": -1.04, "RPBE": -0.84}, {"member": "Σ5 (001) twist boundary", "r²SCAN": -1.93, "PBEsol": -2.27, "RPBE": -1.64}, {"member": "Σ3 (112)[1-10] symmetric tilt boundary", "r²SCAN": -1.34, "PBEsol": -1.45, "RPBE": -1.47}, {"member": "Σ9 (221)[1-10] symmetric tilt boundary", "r²SCAN": -2.41, "PBEsol": -2.59, "RPBE": -2.12}, {"member": "Σ7 (321)[-111] symmetric tilt boundary", "r²SCAN": -1.0, "PBEsol": -0.99, "RPBE": -1.08}, {"member": "Σ11 (113)[1-10] symmetric tilt boundary", "note": "For the Ti vacancy, at the boundary: the final single point at its highest point along [1-10] is magnetic, which lowers it by 0.06 eV in r²SCAN, and it wasn't relaxed in that state. ", "r²SCAN": -2.58, "PBEsol": -2.79, "RPBE": -2.3}], "agreement": {"margin": 0.05, "all methods": {"on_each_member's_sign": {"agree": 11, "disagree": 0}, "on_each_pair's_order": {"agree": 50, "disagree": 0, "too_close_to_tell": 5}}, "PBEsol against r²SCAN": {"on_each_member's_sign": {"agree": 11, "disagree": 0}, "on_each_pair's_order": {"agree": 52, "disagree": 0, "too_close_to_tell": 3}, "mean_difference": -0.112, "mean_absolute_difference_as_percent_of_the_mean_size": 8.1, "mean_absolute_difference_in_changes_between_members_as_percent_of_their_mean_size": 15.1}, "RPBE against r²SCAN": {"on_each_member's_sign": {"agree": 11, "disagree": 0}, "on_each_pair's_order": {"agree": 51, "disagree": 0, "too_close_to_tell": 4}, "mean_difference": 0.142, "mean_absolute_difference_as_percent_of_the_mean_size": 12.9, "mean_absolute_difference_in_changes_between_members_as_percent_of_their_mean_size": 20.2}}}, {"quantity": "activation energy of that mover's dilute flux in the easiest direction less the perfect crystal's, in eV (with the segregation energy counted)", "methods_and_checks": ["r²SCAN forms and saddles in the DFT code, from a learned potential's search, with the other methods as single points on those structures, scaled to their own lattices. They're at 0 K, with one defect in a small periodic cell. Each migration barrier counts from the lowest state in its own cell, so a boundary that binds the mover can have a higher one than the crystal and still carry more. A migration barrier leaves out the cost of forming the defect. No antisites were sought. Too few measurements could be compared to pass or fail our migration barriers in conducting compounds. The mean error of r²SCAN was 1.56 eV for 3 loosely measured activation energies of guests in films of TiN (205% of their size, with all of ours too high). Such measurements disagree widely, and a film may have open gaps between its grains."], "members": [{"member": "Σ3 (111)[1-10] symmetric tilt boundary", "r²SCAN": -0.5, "PBEsol": -0.55, "RPBE": -0.43}, {"member": "Σ5 (210)[001] symmetric tilt boundary", "r²SCAN": -1.01, "PBEsol": -1.16, "RPBE": -0.85}, {"member": "Σ5 (310)[001] symmetric tilt boundary", "r²SCAN": -1.88, "PBEsol": -2.01, "RPBE": -1.71}, {"member": "Σ13 (320)[001] symmetric tilt boundary", "r²SCAN": -2.05, "PBEsol": -2.01, "RPBE": -1.79}, {"member": "Σ17 (410)[001] symmetric tilt boundary", "r²SCAN": -1.48, "PBEsol": -1.5, "RPBE": -1.23}, {"member": "Σ13 (510)[001] symmetric tilt boundary", "r²SCAN": -1.48, "PBEsol": -1.5, "RPBE": -1.36}, {"member": "Σ5 (001) twist boundary", "r²SCAN": -2.85, "PBEsol": -3.17, "RPBE": -2.51}, {"member": "Σ3 (112)[1-10] symmetric tilt boundary", "r²SCAN": -1.92, "PBEsol": -2.07, "RPBE": -1.92}, {"member": "Σ9 (221)[1-10] symmetric tilt boundary", "r²SCAN": -3.43, "PBEsol": -3.59, "RPBE": -3.13}, {"member": "Σ7 (321)[-111] symmetric tilt boundary", "r²SCAN": -1.86, "PBEsol": -1.96, "RPBE": -1.86}, {"member": "Σ11 (113)[1-10] symmetric tilt boundary", "note": "For the Ti vacancy, at the boundary: the final single point at its highest point along [1-10] is magnetic, which lowers it by 0.06 eV in r²SCAN, and it wasn't relaxed in that state. ", "r²SCAN": -2.98, "PBEsol": -3.17, "RPBE": -2.67}], "agreement": {"margin": 0.05, "all methods": {"on_each_member's_sign": {"agree": 11, "disagree": 0}, "on_each_pair's_order": {"agree": 48, "disagree": 2, "too_close_to_tell": 5}}, "PBEsol against r²SCAN": {"on_each_member's_sign": {"agree": 11, "disagree": 0}, "on_each_pair's_order": {"agree": 48, "disagree": 1, "too_close_to_tell": 6}, "mean_difference": -0.114, "mean_absolute_difference_as_percent_of_the_mean_size": 6.2, "mean_absolute_difference_in_changes_between_members_as_percent_of_their_mean_size": 11.3}, "RPBE against r²SCAN": {"on_each_member's_sign": {"agree": 11, "disagree": 0}, "on_each_pair's_order": {"agree": 50, "disagree": 2, "too_close_to_tell": 3}, "mean_difference": 0.18, "mean_absolute_difference_as_percent_of_the_mean_size": 9.2, "mean_absolute_difference_in_changes_between_members_as_percent_of_their_mean_size": 14.4}}}]}